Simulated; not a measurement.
{"reaction": "ZrCl4 + HBr → ZrBrCl3 + HCl", "what": "Protolysis in the gas: the Br of HBr takes the place of Cl on Zr, and that leaves with its H.", "about": "One reaction of two uncharged molecules in the gas. The first is a precursor for atomic layer or chemical vapour deposition, a fragment of one or the product of its earlier exchanges, and the other a co-reactant, etchant, by-product or radical that it may meet. Such reactions run where doses overlap, and are only analogues of those on a surface. The reaction was listed by rule, so the same pair may react faster in another way, and its molecules may never have been made. Each is taken as a monomer, though some, such as BH3 and many of Al's, dimerise. Formulas show which atoms are joined, and no multiple bonds.", "method": {"program": "PySCF 2.15.1, in Gaussian basis sets with density fitting. Elements beyond Kr have scalar-relativistic core potentials, and lighter ones no relativity.", "search": "The learned potential OrbMol-v2 searched each molecule's shapes, conformers and spins. It sought the path from random guesses with the bonds half made, and by drawing the free molecules together, and followed each saddle down on both sides. Isomers of one complex are taken to interconvert freely.", "structures": "The lowest few forms of each molecule and the lowest path's saddles were relaxed in ωB97X-D3(BJ), in def2-TZVP with def2-SVP on C and H. So were that path's intermediates, and the reactants' complex and the deepest one where the potential binds them by over 34 kJ/mol, in one whole spin. That functional also gave the harmonic vibrations (by finite differences), the dipoles, the Mayer bond orders and the Hirshfeld charges, whose free atoms are spherical, spin-restricted Hartree–Fock ones.", "energies": "Single points on those structures in def2-TZVPD, with no counterpoise correction. ωB97M-V is the main method, and each molecule has the spin that is lowest in it. Open shells are unrestricted, and so is a singlet saddle, pair's complex or molecule with a partly filled d shell, where ωB97X-D3(BJ) finds that lower. Those states were tested for stability only in that functional, from which the others start. The d⁰ molecules of Cr, Ru and Os were tested too, unless a doubt says otherwise, but are taken as open shells only where all four functionals prefer that by 8 kJ/mol or more, since exact exchange favours it. Other singlet molecules are restricted and untested. r²SCAN has no exact exchange, and usually puts barriers too low. Spin–orbit coupling is left out, but for the levels of free O, OH and halogen atoms, which are from separate first-order PBE0 runs in our DFT code.", "CCSD(T)": "On restricted Hartree–Fock orbitals with a frozen core, in def2-TZVPP, plus MP2's change on going to def2-QZVPP. It isn't extrapolated to a complete basis. Transition metals' outer s and p shells, and the d shells of Ga to Br and In to I, are correlated in these valence bases with no counterpoise correction, which overbinds their saddles and complexes (by up to 26 kJ/mol, or 39%, in a few tests in MP2).", "thermal_terms": "Ideal gases at 1 bar, of rigid rotors with unscaled harmonic vibrations, each in one conformer. The entropy of modes under about 100 cm⁻¹ is damped by Grimme's formula. All the methods share these terms.", "rates": "Transition-state theory from the free reactants over each saddle, with Eckart's tunnelling. That is in series with their meeting, as hard spheres 5 Å across, and with the products' parting, by detailed balance with such a meeting (or for a single product, with its falling apart at kT/h). They're forward rates, in the limit of high pressure, with any complex in a steady state. An error of 10 kJ/mol changes one eightfold at 300 °C. The shared entropies' error can be tenfold too, and isn't in the spread."}, "known_errors": ["Against measurements on small molecules, ωB97M-V missed three of our five marks. Its reaction enthalpies are off by 7 kJ/mol on average (8%) in 27 cases with no transition metal, which passed, and by 20 (24%) in 14 with one, which missed. Its 16 rates of abstraction are off threefold on average, which passed. Its 12 other rates are off twentyfold, and their changes between like cases by 106%, which missed. The worst are its only two of transition metals: Ti(NMe2)4 with NH3 is ten million times too slow, for no known reason, and Fe(CO)4 with H2, which changes spin, 20,000 times too fast. Its 20 activation energies are off by 7 kJ/mol (42%), which missed. In that order CCSD(T), which lacks that Ti case, is off by 6%, 16%, elevenfold, eightfold and 21%. Four more cases have no calculated rate. Nearly all the rates are of silanes and germanes, and none is of Mo, W, Ru, Rh or Ir, nor of an exchange between centres, a silylation, an addition to an oxo or a transfer of O.", "In 47 random cases with a rate, most of them small, a separate search from other random starts gave one over ten times higher in 1 (2%), by 300,000 times, and over ten times lower in 2.", "DFT refines only the potential's lowest saddle for a stage, unless that fails. "], "molecules": {"ZrCl4": {"spin": "singlet", "reacting_bonds": ["Zr–Cl 2.31 Å, order 1.12"], "charges_e": ["Zr +0.63"], "dipole_D": 0.01, "symmetry_number": 12}, "HBr": {"spin": "singlet", "reacting_bonds": ["H–Br 1.42 Å, order 0.99"], "dipole_D": 0.95, "symmetry_number": 1}, "ZrBrCl3": {"spin": "singlet", "reacting_bonds": ["Zr–Br 2.46 Å, order 1.12"], "charges_e": ["Zr +0.60"], "dipole_D": 0.12, "symmetry_number": 3}, "HCl": {"spin": "singlet", "reacting_bonds": ["H–Cl 1.28 Å, order 0.99"], "dipole_D": 1.26, "symmetry_number": 1}}, "reaction_enthalpy_at_298_K_kJ_mol": {"ωB97M-V": 1.8, "PW6B95-D3(BJ)": -0.2, "PBE0-D3(BJ)": -0.4, "r²SCAN-D4": 1.5, "CCSD(T)": -1.9, "range": "3.7 kJ/mol, of values near zero", "signs": "too near zero to tell"}, "of_which_zero_point_kJ_mol": 0.8, "reaction_entropy_at_298_K_J_mol_K": 8.7, "ωB97M-V_reaction_free_energy_at_1_bar_kJ_mol": {"100 °C": -1.3, "200 °C": -2.0, "300 °C": -2.6, "400 °C": -3.2}, "paths": [{"whole_spin": "singlet", "tries": 192, "path": "The lowest found. A lower one may exist.", "stages": [{"saddle_between": "the reactants' complex and the products' complex, by descents in DFT", "imaginary_mode_cm-1": "395i", "enthalpy_over_the_free_reactants_at_298_K_kJ_mol": {"ωB97M-V": 25.7, "PW6B95-D3(BJ)": 20.5, "PBE0-D3(BJ)": 10.3, "r²SCAN-D4": 7.6, "CCSD(T)": 22.0, "range": "18.1 kJ/mol, 105% of their mean size", "signs": "agree"}, "of_which_zero_point_kJ_mol": -2.5, "entropy_at_298_K_J_mol_K": -132.7, "parting": ["Zr–Cl 2.55 Å, order 0.63", "H–Br 1.69 Å, order 0.46"], "forming": ["Zr–Br 2.74 Å, order 0.59", "H–Cl 1.55 Å, order 0.44"], "charge_on_the_first_reactants_atoms_e": -0.02, "structure_Å": "Zr 0.00 0.00 0.00; Cl 0.45 1.00 2.03; Cl -2.29 0.38 -0.17; Cl 0.02 -2.30 0.20; Cl 0.18 1.28 -2.20; Br 2.64 0.03 -0.73; H 1.61 0.83 -1.80"}]}], "rates": {"°C": [100, 200, 300, 400], "log10_rate_constant_cm3_per_molecule_and_s": {"ωB97M-V": [-16.9, -16.0, -15.4, -14.9], "PW6B95-D3(BJ)": [-16.2, -15.4, -14.9, -14.5], "PBE0-D3(BJ)": [-14.8, -14.3, -14.0, -13.7], "r²SCAN-D4": [-14.4, -14.0, -13.7, -13.5], "CCSD(T)": [-16.4, -15.6, -15.0, -14.6], "range": [2.5, 2.0, 1.7, 1.4]}, "ωB97M-V_log10_chance_per_collision": [-7.4, -6.5, -5.9, -5.5], "ωB97M-V_limited_at_300_°C_by": "a saddle", "ωB97M-V_tunnelling_factor_at_the_highest_saddle": [1.1, 1.1, 1.0, 1.0]}, "run_times": ["search over shapes, conformers and spins, with the learned potential OrbMol-v2, 4 runs (2 to 5 atoms): 10 to 15 s each on 4 vCPUs (AMD EPYC, Intel Xeon).", "ωB97X-D3(BJ) relaxations and vibrations, and single points in four functionals, in PySCF, 2 runs (5 atoms): 135 to 164 s each on 8 vCPUs (AMD EPYC).", "ωB97X-D3(BJ) relaxations and vibrations, and single points in four functionals, in PySCF, 2 runs (2 atoms): 8 to 10 s each on 4 vCPUs (AMD EPYC).", "search for a reaction's path, with the learned potential OrbMol-v2, 2 runs (7 atoms): 129 to 279 s each on 16 vCPUs (AMD EPYC).", "ωB97X-D3(BJ) saddle search and vibrations, and single points in four functionals, in PySCF (7 atoms): 1,603 s on 8 vCPUs (AMD EPYC).", "CCSD(T) in a triple-zeta basis, and MP2 in that and a quadruple-zeta one, in PySCF (7 atoms): 1,194 s on 16 vCPUs (AMD EPYC).", "CCSD(T) in a triple-zeta basis, and MP2 in that and a quadruple-zeta one, in PySCF, 2 runs (5 atoms): 273 to 569 s each on 8 vCPUs (AMD EPYC, Intel Xeon).", "CCSD(T) in a triple-zeta basis, and MP2 in that and a quadruple-zeta one, in PySCF, 2 runs (2 atoms): 4 to 6 s each on 4 vCPUs (AMD EPYC)."]}